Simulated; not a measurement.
{"material": "R-3 CrCl₃(0001) on P-4m2 AlInP₂(100) [zincblende (110)]", "family": "junctions of semiconductors and insulators", "design": {"substrate": "AlInP2", "film": "CrCl3", "fit": 1}, "method": "One abrupt interface between two stoichiometric slabs in vacuum, at 0 K, with the film strained to the substrate. Indices are on the axes of each space group's standard setting. Each crystal was relaxed beforehand in r²SCAN+rVV10 in VASP. The learned potential PET-MAD ranked its faces and endings, and with D3 chose the arrangement, and but for magnetic metals and some other magnets set the film's thinning and inner displacements and each slab's far face, which DFT holds as they are. r²SCAN+rVV10 in our DFT code (PAW, 480 eV, dipole correction) relaxed up to 6 Å on each side of the interface, and the same atoms of each slab alone, for up to three pairs of endings. The values are those of the pair with the highest work of separation less the cost of its two cuts, which is the potential's less what the bare slabs gain in DFT. Band edges are those of the unstrained bulk crystals in HSE06, plus any spin–orbit shift from r²SCAN in VASP, lined up by the atoms' potentials in each slab's middle, and followed to the interface along any field there.", "check_against_measurements": {"summary": "The valence offsets were compared with published measurements on 103 pairs, whatever face was measured, and the conduction offsets on 40, many of them derived from measured gaps. They were 0.91 and 0.93 eV off (root mean square). Half of the valence offsets were within 0.38 eV, but 19 missed by over 1 eV, and the worst by 3.9 eV. Sorted afterwards, those with a face that is said to be made neutral by a partly filled plane, or with a warning of a field, did no better than predicting no change, and those with a gap of over 6 eV were about 1.2 eV off. The work and the dipole are unchecked. About a fifth of the library was added after this comparison: most of its magnets, ordered alloys and semimetals, every crystal of over 24 atoms, and those with Pr, Nd or a noble gas.", "properties": {"valence offset": {"bar": "missed, with a mean error in a change of 0.92 eV, against a bar of 0.35 and 1.76 for predicting no change", "least_change_taken_as_resolved": "0.95 eV"}, "conduction offset": {"bar": "missed, with a mean error in a change of 0.70 eV, against a bar of 0.35 and 1.42 for predicting no change", "least_change_taken_as_resolved": "0.95 eV"}}}, "known_limit": "Our DFT code often warns that a k-mesh, which is shifted off Γ, lacks the crystal's symmetry. For 107 bulk crystals with that warning, the HSE06 gaps were within 0.1 eV of VASP's. Its effect on the slabs is untested.", "warnings": ["HSE06 can miss a magnet's gap by over 1 eV. It makes those of iron(III)'s and chromium(III)'s oxides too wide, and those of manganese(II)'s compounds too narrow.", "Under this face, AlInP₂'s ordered cell has planes with unlike shares of In and Al, where a random alloy's are alike. So its bare levels and the values belong to this ordering and ending, and needn't be the alloy's.", "AlInP₂ is a small ordered cell, which stands for a crystal whose mixed atoms are usually disordered. Its gap and band edges may differ from a random one's by a few tenths of an eV.", "Nothing tests how far the two crystals would react in time, or whether this interface could be grown. Other faces, endings or oxygen contents can give very different values."], "substrate": {"formula": "AlInP2", "space_group": "P-4m2", "lattice_lengths_A": [4.0, 4.0, 5.688], "face": "(100)", "cells_in_the_ending": 1, "outer_planes_before_relaxing": "InP, AlP at 2.0 Å", "on_the_relaxed_bare_face": "each element's outermost atom lies at a depth of 0.0 Å for P, 0.6 Å for In and 2.1 Å for Al", "hse06_gap_eV": 2.19, "r2scan_rvv10_gap_without_spin_orbit_coupling_eV": 1.84, "spin_orbit_coupling_included": true, "bare_ionisation_energy_eV": 5.78, "bare_electron_affinity_eV": 3.59}, "film": {"formula": "CrCl3", "space_group": "R-3", "lattice_lengths_A": [5.952, 5.952, 17.203], "face": "(0001)", "cells_in_the_ending": 1, "outer_planes_before_relaxing": "Cl₃, Cr₂ at 1.3 Å, Cl₃ at 2.7 Å", "on_the_relaxed_bare_face": "each element's outermost atom lies at a depth of 0.0 Å for Cl and 1.4 Å for Cr", "note": "The lattice lengths are the unstrained crystal's, and the bare levels the strained film's.", "hse06_gap_eV": 3.91, "r2scan_rvv10_gap_without_spin_orbit_coupling_eV": 2.43, "spin_orbit_coupling_included": false, "bare_ionisation_energy_eV": 8.24, "bare_electron_affinity_eV": 4.33}, "fit": "4 cells of CrCl₃(0001) on 5 of AlInP₂(100), with [2-1-10] along [001], in 113.7 Å² and 228 atoms; the film is strained by −3.0% and −4.4% in the plane and +4.1% along its normal", "values": {"valence_offset_eV": -2.5, "conduction_offset_eV": -0.78, "work_of_separation_J_per_m2": 0.21, "shortest_distance_across_A": 3.56, "interface_dipole_eV": -0.04, "alignment": "staggered (type II), with the lower conduction edge in CrCl₃ and the higher valence edge in AlInP₂"}, "standard_errors": {"work_of_separation_J_per_m2": 0.01, "valence_offset_eV": 0.1, "conduction_offset_eV": 0.1, "interface_dipole_eV": 0.02, "shortest_distance_across_A": 0.02}, "definitions": {"valence_offset_eV": "The film's valence edge less the substrate's.", "conduction_offset_eV": "The film's conduction edge less the substrate's.", "work_of_separation_J_per_m2": "The energy to part the interface into two relaxed slabs, with the film still strained.", "shortest_distance_across_A": "The shortest distance between an atom of the substrate and one of the film.", "interface_dipole_eV": "How far joining raises the film's levels against the substrate's, from where a common vacuum level puts them.", "standard_errors": "Rough allowances for tied endings, a field in a slab, charge in r²SCAN's bands or a semimetal's gap on the k-mesh. They aren't statistical, and leave out the method's own error."}, "search": ["the learned potential PET-MAD, with D3's dispersion, relaxed 32 placings of 2 pairs of endings, and has a work of separation of 0.18 J/m² for this one", "AlInP₂ ends, before relaxing and in one cell of its face, in InP, AlP at 2.0 Å", "CrCl₃ ends, before relaxing and in one cell of its face, in Cl₃, Cr₂ at 1.3 Å, Cl₃ at 2.7 Å", "AlInP₂'s indices are on its ordered cell's axes, and its (100) is the (110) face of its parent zincblende", "the potential has no spin, and was given Al in place of Cr", "in the search, magnetic CrCl₃ kept its bulk's structure throughout"], "other_endings": ["in the same DFT with AlInP₂ ending in AlP, InP at 2.0 Å, which ranks 0.02 J/m² behind: valence offset −2.30 eV, conduction offset −0.58 eV, dipole −0.01 eV and work of separation 0.19 J/m², with a bare ionisation energy of 5.94 eV for AlInP₂ and Cl–P nearest across (its joined cell's furthest atom, of Al, moved 0.56 Å)", "another pair of endings ties with the first, in this ranking or in the potential's alone, so its values could have come first"], "bonding": "shortest distance across 3.56 Å (Cl–P, the film's atom first); contacts within 1.17 times their covalent radii and 0.7 Å of both atoms' shortest: none", "magnetism": ["bulk CrCl₃ is ferromagnetic, with 3.0 µB on Cr and 3.0 µB for each formula unit, which came lowest from 8 collinear starts in VASP's r²SCAN before it was relaxed, though another nearly ties with it; longer and non-collinear orders weren't tried, and the real crystal's may differ", "in our DFT code's spheres, which differ from VASP's, its magnetic atoms nearest the interface have 2.7 µB on Cr, against 2.7 µB on Cr at the bare face; inside the slab they have 2.6 µB on Cr", "with spins started as in the bulk, the joined cell has 96.0 µB, and its parts 96.0"], "moments_of_the_structures_atoms_bohr_magnetons": [0.0, -0.0, 0.0, -0.0, 0.0, -0.0, 0.0, -0.0, -0.0, 0.0, 0.0, -0.0, -0.0, 0.0, 0.0, -0.0, 0.0, -0.0, -0.0, -0.0, 0.0, -0.0, 0.0, -0.0, -0.0, 0.0, 0.0, -0.0, -0.0, -0.0, 0.0, -0.0, -0.0, -0.0, 0.0, -0.0, -0.0, -0.0, 0.0, -0.0, 0.0, -0.0, 0.0, -0.0, 0.0, -0.0, 0.0, -0.0, 0.0, -0.0, 0.0, -0.0, 0.0, -0.0, 0.0, -0.0, 0.0, -0.0, 0.0, -0.0, 0.0, -0.0, 0.0, -0.0, 0.0, -0.0, 0.0, -0.0, 0.0, 0.0, 0.0, 0.0, 0.0, 0.0, 0.0, -0.0, 0.0, -0.0, -0.0, -0.0, 0.0, -0.0, 0.0, -0.0, 0.0, -0.0, 0.0, -0.0, 0.0, -0.0, 0.0, 0.0, 0.0, 0.0, -0.0, 0.0, 0.0, 0.0, 0.0, -0.0, -0.0, -0.0, -0.0, 2.65, 2.65, -0.0, -0.0, -0.0, -0.0, -0.0, -0.0, 2.65, 2.65, -0.0, -0.0, -0.0, -0.0, -0.0, -0.0, 2.65, 2.65, -0.0, -0.0, -0.0, -0.0, -0.0, -0.0, 2.66, 2.66, -0.0, -0.01, -0.0, -0.0, -0.0, -0.0, 2.65, 2.65, -0.0, -0.0, -0.0, -0.0, -0.0, -0.0, 2.65, 2.65, -0.0, -0.0, -0.0, -0.0, -0.0, -0.0, 2.65, 2.65, -0.0, -0.0, -0.0, -0.0, -0.0, -0.0, 2.66, 2.66, -0.0, -0.01, -0.0, -0.0, -0.0, -0.0, 2.65, 2.65, -0.0, -0.0, -0.0, -0.0, -0.0, -0.0, 2.65, 2.65, -0.0, -0.0, -0.0, -0.0, -0.0, -0.0, 2.65, 2.65, -0.0, -0.0, -0.0, -0.0, -0.0, -0.0, 2.67, 2.67, -0.01, -0.0, -0.01, -0.0, -0.0, -0.0, 2.65, 2.65, -0.0, -0.0, -0.0, -0.0, -0.0, -0.0, 2.65, 2.65, -0.0, -0.0, -0.0, -0.0, -0.0, -0.0, 2.65, 2.65, -0.0, -0.0, -0.0, -0.0, -0.0, -0.0, 2.67, 2.67, -0.01, -0.0, -0.01], "structure": {"cell_A": [[0.0, 5.688, 0.0], [-19.998, 0.0, 0.0], [0.0, 0.0, 56.0]], "symbols": "Al P In P Al P In P Al P In P Al P In P Al P In P Al P In P Al P In P Al P In P Al P In P Al P In P Al P In P Al P In P Al P In P Al P In P Al P In P Al P In P Al P In P Al P In P Al P In P Al P In P Al P In P Al P In P Al P In P Al P In P Al P In P Cl Cl Cl Cr Cr Cl Cl Cl Cl Cl Cl Cr Cr Cl Cl Cl Cl Cl Cl Cr Cr Cl Cl Cl Cl Cl Cl Cr Cr Cl Cl Cl Cl Cl Cl Cr Cr Cl Cl Cl Cl Cl Cl Cr Cr Cl Cl Cl Cl Cl Cl Cr Cr Cl Cl Cl Cl Cl Cl Cr Cr Cl Cl Cl Cl Cl Cl Cr Cr Cl Cl Cl Cl Cl Cl Cr Cr Cl Cl Cl Cl Cl Cl Cr Cr Cl Cl Cl Cl Cl Cl Cr Cr Cl Cl Cl Cl Cl Cl Cr Cr Cl Cl Cl Cl Cl Cl Cr Cr Cl Cl Cl Cl Cl Cl Cr Cr Cl Cl Cl Cl Cl Cl Cr Cr Cl Cl Cl", "substrate_atoms": 100, "positions_from_the_learned_potential_A": [[-14.0, 2.47, 7.52], [-16.0, 1.45, 6.85], [-16.0, 0.02, 8.97], [-14.0, 4.16, 9.14], [-14.0, 2.83, 11.12], [-16.0, 1.53, 11.06], [-16.0, 0.0, 13.09], [-14.0, 4.14, 13.09], [-14.0, 2.84, 15.09], [-16.0, 1.55, 15.09], [-16.0, 0.0, 17.09], [-14.0, 4.14, 17.09], [-14.0, 2.84, 19.09], [-16.0, 1.55, 19.09], [-16.0, 5.68, 21.07], [-14.0, 4.11, 21.09], [-14.0, 2.83, 23.14], [-16.0, 1.53, 23.1], [-16.02, 5.27, 24.66], [-14.01, 3.95, 25.21], [-10.0, 2.47, 7.52], [-12.0, 1.45, 6.85], [-12.0, 0.02, 8.97], [-10.0, 4.16, 9.14], [-10.0, 2.83, 11.12], [-12.0, 1.53, 11.06], [-12.0, 0.0, 13.09], [-10.0, 4.14, 13.09], [-10.0, 2.84, 15.09], [-12.0, 1.55, 15.09], [-12.0, 0.0, 17.09], [-10.0, 4.14, 17.09], [-10.0, 2.84, 19.09], [-12.0, 1.55, 19.09], [-12.0, 5.68, 21.07], [-10.0, 4.11, 21.1], [-10.0, 2.84, 23.14], [-12.0, 1.54, 23.11], [-12.01, 5.28, 24.67], [-10.0, 3.96, 25.22], [-6.0, 2.47, 7.52], [-8.0, 1.45, 6.85], [-8.0, 0.02, 8.97], [-6.0, 4.16, 9.14], [-6.0, 2.83, 11.12], [-8.0, 1.53, 11.06], [-8.0, 0.0, 13.09], [-6.0, 4.14, 13.09], [-6.0, 2.84, 15.09], [-8.0, 1.55, 15.09], [-8.0, 0.0, 17.09], [-6.0, 4.14, 17.09], [-6.0, 2.84, 19.09], [-8.0, 1.55, 19.09], [-8.0, 5.68, 21.07], [-6.0, 4.11, 21.09], [-6.0, 2.83, 23.14], [-8.0, 1.54, 23.1], [-8.0, 5.28, 24.67], [-6.0, 3.95, 25.21], [-2.0, 2.47, 7.52], [-4.0, 1.45, 6.85], [-4.0, 0.02, 8.97], [-2.0, 4.16, 9.14], [-2.0, 2.83, 11.12], [-4.0, 1.53, 11.06], [-4.0, 0.0, 13.09], [-2.0, 4.14, 13.09], [-2.0, 2.84, 15.09], [-4.0, 1.55, 15.09], [-4.0, 0.0, 17.09], [-2.0, 4.14, 17.09], [-2.0, 2.84, 19.09], [-4.0, 1.55, 19.09], [-4.0, 5.68, 21.07], [-2.0, 4.11, 21.1], [-2.0, 2.83, 23.14], [-4.0, 1.54, 23.1], [-4.0, 5.28, 24.66], [-2.0, 3.94, 25.22], [-18.0, 2.47, 7.52], [-0.0, 1.45, 6.85], [-20.0, 0.02, 8.97], [-18.0, 4.16, 9.14], [-18.0, 2.83, 11.12], [-20.0, 1.53, 11.06], [0.0, 0.0, 13.09], [-18.0, 4.14, 13.09], [-18.0, 2.84, 15.09], [0.0, 1.55, 15.09], [0.0, 0.0, 17.09], [-18.0, 4.14, 17.09], [-18.0, 2.84, 19.09], [0.0, 1.55, 19.09], [-20.0, 5.67, 21.06], [-18.0, 4.11, 21.09], [-18.0, 2.83, 23.14], [-0.0, 1.54, 23.1], [-0.01, 5.28, 24.66], [-18.01, 3.94, 25.22], [-5.04, 3.66, 49.15], [-6.81, 0.66, 49.15], [-8.29, 3.49, 49.15], [-6.71, 4.5, 47.77], [-3.38, 4.5, 47.77], [-5.05, 5.34, 46.38], [-8.28, 5.5, 46.38], [-6.81, 2.66, 46.38], [-6.71, 0.81, 43.18], [-3.48, 0.66, 43.18], [-4.95, 3.49, 43.18], [-8.38, 1.65, 41.8], [-5.05, 1.65, 41.8], [-6.72, 2.5, 40.41], [-4.95, 5.5, 40.41], [-3.47, 2.66, 40.41], [-8.38, 3.66, 37.22], [-5.14, 3.5, 37.22], [-6.62, 0.65, 37.22], [-5.05, 1.65, 35.83], [-6.71, 4.5, 35.83], [-3.38, 2.5, 34.44], [-6.62, 2.65, 34.44], [-5.14, 5.5, 34.44], [-5.04, 3.66, 31.25], [-6.81, 0.66, 31.25], [-8.29, 3.49, 31.25], [-6.71, 4.5, 29.86], [-3.38, 4.5, 29.86], [-5.05, 5.34, 28.48], [-8.28, 5.5, 28.48], [-6.81, 2.66, 28.48], [-15.04, 3.66, 49.15], [-16.81, 0.66, 49.15], [-18.29, 3.49, 49.15], [-16.71, 4.5, 47.77], [-13.38, 4.5, 47.77], [-15.05, 5.34, 46.38], [-18.28, 5.5, 46.38], [-16.81, 2.66, 46.38], [-16.71, 0.81, 43.18], [-13.48, 0.66, 43.18], [-14.95, 3.49, 43.18], [-18.38, 1.65, 41.8], [-15.05, 1.65, 41.8], [-16.72, 2.5, 40.41], [-14.95, 5.5, 40.41], [-13.47, 2.66, 40.41], [-18.38, 3.66, 37.22], [-15.14, 3.5, 37.22], [-16.62, 0.65, 37.22], [-15.05, 1.65, 35.83], [-16.71, 4.5, 35.83], [-13.38, 2.5, 34.44], [-16.62, 2.65, 34.44], [-15.14, 5.5, 34.44], [-15.04, 3.66, 31.25], [-16.81, 0.66, 31.25], [-18.29, 3.49, 31.25], [-16.71, 4.5, 29.86], [-13.38, 4.5, 29.86], [-15.05, 5.34, 28.48], [-18.28, 5.5, 28.48], [-16.81, 2.66, 28.48], [-10.04, 0.81, 49.15], [-11.81, 3.5, 49.15], [-13.29, 0.65, 49.15], [-11.71, 1.65, 47.77], [-8.38, 1.65, 47.77], [-10.05, 2.5, 46.38], [-13.28, 2.65, 46.38], [-11.81, 5.5, 46.38], [-11.71, 3.66, 43.18], [-8.48, 3.5, 43.18], [-9.95, 0.65, 43.18], [-13.38, 4.5, 41.8], [-10.05, 4.5, 41.8], [-11.72, 5.34, 40.41], [-9.95, 2.65, 40.41], [-8.47, 5.5, 40.41], [-13.38, 0.81, 37.22], [-10.14, 0.66, 37.22], [-11.62, 3.49, 37.22], [-10.05, 4.5, 35.83], [-11.71, 1.65, 35.83], [-8.38, 5.34, 34.44], [-11.62, 5.5, 34.44], [-10.14, 2.66, 34.44], [-10.04, 0.81, 31.25], [-11.81, 3.5, 31.25], [-13.29, 0.65, 31.25], [-11.71, 1.65, 29.86], [-8.38, 1.65, 29.86], [-10.05, 2.5, 28.48], [-13.28, 2.65, 28.48], [-11.81, 5.5, 28.48], [-0.04, 0.81, 49.15], [-1.81, 3.5, 49.15], [-3.29, 0.65, 49.15], [-1.71, 1.65, 47.77], [-18.38, 1.65, 47.77], [-0.05, 2.5, 46.38], [-3.28, 2.65, 46.38], [-1.81, 5.5, 46.38], [-1.71, 3.66, 43.18], [-18.48, 3.5, 43.18], [-19.95, 0.65, 43.18], [-3.38, 4.5, 41.8], [-0.05, 4.5, 41.8], [-1.72, 5.34, 40.41], [-19.95, 2.65, 40.41], [-18.47, 5.5, 40.41], [-3.38, 0.81, 37.22], [-0.14, 0.66, 37.22], [-1.62, 3.49, 37.22], [-0.05, 4.5, 35.83], [-1.71, 1.65, 35.83], [-18.38, 5.34, 34.44], [-1.62, 5.5, 34.44], [-0.14, 2.66, 34.44], [-0.04, 0.81, 31.25], [-1.81, 3.5, 31.25], [-3.29, 0.65, 31.25], [-1.71, 1.65, 29.86], [-18.38, 1.65, 29.86], [-0.05, 2.5, 28.48], [-3.28, 2.65, 28.48], [-1.81, 5.5, 28.48]], "relaxed_positions_A": [[-14.0, 2.47, 7.52], [-16.0, 1.45, 6.85], [-16.0, 0.02, 8.97], [-14.0, 4.16, 9.14], [-14.0, 2.83, 11.12], [-16.0, 1.53, 11.06], [-16.0, 0.0, 13.09], [-14.0, 4.14, 13.09], [-14.0, 2.84, 15.09], [-16.0, 1.55, 15.09], [-16.0, 0.0, 17.09], [-14.0, 4.14, 17.09], [-14.0, 2.84, 19.09], [-16.0, 1.55, 19.09], [-16.0, 5.67, 21.07], [-14.0, 4.11, 21.09], [-14.0, 2.84, 23.13], [-16.0, 1.54, 23.1], [-16.01, 5.3, 24.69], [-14.01, 3.94, 25.22], [-10.0, 2.47, 7.52], [-12.0, 1.45, 6.85], [-12.0, 0.02, 8.97], [-10.0, 4.16, 9.14], [-10.0, 2.83, 11.12], [-12.0, 1.53, 11.06], [-12.0, 0.0, 13.09], [-10.0, 4.14, 13.09], [-10.0, 2.84, 15.09], [-12.0, 1.55, 15.09], [-12.0, 0.0, 17.09], [-10.0, 4.14, 17.09], [-10.0, 2.84, 19.09], [-12.0, 1.55, 19.09], [-11.99, 5.67, 21.07], [-10.0, 4.11, 21.1], [-10.0, 2.85, 23.15], [-12.0, 1.54, 23.11], [-12.0, 5.3, 24.71], [-10.0, 3.95, 25.24], [-6.0, 2.47, 7.52], [-8.0, 1.45, 6.85], [-8.0, 0.02, 8.97], [-6.0, 4.16, 9.14], [-6.0, 2.83, 11.12], [-8.0, 1.53, 11.06], [-8.0, 0.0, 13.09], [-6.0, 4.14, 13.09], [-6.0, 2.84, 15.09], [-8.0, 1.55, 15.09], [-8.0, 0.0, 17.09], [-6.0, 4.14, 17.09], [-6.0, 2.84, 19.09], [-8.0, 1.55, 19.09], [-8.0, 5.67, 21.07], [-6.0, 4.11, 21.09], [-6.01, 2.84, 23.14], [-8.01, 1.54, 23.11], [-8.0, 5.3, 24.71], [-5.99, 3.94, 25.22], [-2.0, 2.47, 7.52], [-4.0, 1.45, 6.85], [-4.0, 0.02, 8.97], [-2.0, 4.16, 9.14], [-2.0, 2.83, 11.12], [-4.0, 1.53, 11.06], [-4.0, 0.0, 13.09], [-2.0, 4.14, 13.09], [-2.0, 2.84, 15.09], [-4.0, 1.55, 15.09], [-4.0, 0.0, 17.09], [-2.0, 4.14, 17.09], [-2.0, 2.84, 19.09], [-4.0, 1.55, 19.09], [-4.0, 5.68, 21.07], [-2.0, 4.12, 21.1], [-2.0, 2.84, 23.14], [-4.0, 1.55, 23.11], [-4.0, 5.3, 24.7], [-2.0, 3.94, 25.22], [-18.0, 2.47, 7.52], [-0.0, 1.45, 6.85], [-20.0, 0.02, 8.97], [-18.0, 4.16, 9.14], [-18.0, 2.83, 11.12], [-20.0, 1.53, 11.06], [0.0, 0.0, 13.09], [-18.0, 4.14, 13.09], [-18.0, 2.84, 15.09], [0.0, 1.55, 15.09], [0.0, 0.0, 17.09], [-18.0, 4.14, 17.09], [-18.0, 2.84, 19.09], [0.0, 1.55, 19.09], [-20.0, 5.68, 21.07], [-18.0, 4.12, 21.09], [-18.0, 2.84, 23.14], [0.0, 1.55, 23.1], [-0.01, 5.31, 24.69], [-18.01, 3.94, 25.22], [-5.05, 3.67, 49.07], [-6.81, 0.67, 49.07], [-8.29, 3.51, 49.07], [-6.71, 4.51, 47.68], [-3.38, 4.51, 47.68], [-5.05, 5.35, 46.29], [-8.29, 5.51, 46.29], [-6.81, 2.67, 46.29], [-6.71, 0.83, 43.1], [-3.48, 0.67, 43.1], [-4.96, 3.51, 43.1], [-8.38, 1.67, 41.71], [-5.05, 1.67, 41.71], [-6.72, 2.51, 40.32], [-4.95, 5.51, 40.32], [-3.47, 2.67, 40.32], [-8.38, 3.67, 37.13], [-5.14, 3.51, 37.13], [-6.62, 0.66, 37.13], [-5.05, 1.67, 35.74], [-6.71, 4.51, 35.74], [-3.38, 2.51, 34.36], [-6.62, 2.67, 34.36], [-5.14, 5.52, 34.36], [-5.04, 3.61, 31.23], [-6.78, 0.67, 31.24], [-8.31, 3.52, 31.25], [-6.71, 4.49, 29.87], [-3.38, 4.49, 29.87], [-5.04, 5.39, 28.51], [-8.31, 5.47, 28.48], [-6.79, 2.63, 28.49], [-15.04, 3.67, 49.07], [-16.81, 0.67, 49.07], [-18.29, 3.51, 49.07], [-16.71, 4.51, 47.68], [-13.38, 4.51, 47.68], [-15.05, 5.35, 46.29], [-18.28, 5.51, 46.29], [-16.81, 2.67, 46.29], [-16.71, 0.83, 43.1], [-13.48, 0.67, 43.1], [-14.95, 3.51, 43.1], [-18.38, 1.67, 41.71], [-15.05, 1.67, 41.71], [-16.72, 2.51, 40.32], [-14.95, 5.51, 40.32], [-13.47, 2.67, 40.32], [-18.38, 3.67, 37.13], [-15.14, 3.51, 37.13], [-16.62, 0.66, 37.13], [-15.05, 1.67, 35.74], [-16.71, 4.51, 35.74], [-13.38, 2.51, 34.36], [-16.62, 2.67, 34.36], [-15.14, 5.52, 34.36], [-15.04, 3.61, 31.21], [-16.78, 0.68, 31.23], [-18.32, 3.53, 31.22], [-16.71, 4.5, 29.86], [-13.39, 4.49, 29.84], [-15.05, 5.39, 28.48], [-18.31, 5.48, 28.48], [-16.77, 2.63, 28.49], [-10.04, 0.83, 49.07], [-11.81, 3.51, 49.07], [-13.29, 0.66, 49.07], [-11.71, 1.67, 47.68], [-8.38, 1.67, 47.68], [-10.05, 2.51, 46.29], [-13.28, 2.67, 46.29], [-11.81, 5.52, 46.29], [-11.71, 3.67, 43.1], [-8.48, 3.51, 43.1], [-9.95, 0.66, 43.1], [-13.38, 4.51, 41.71], [-10.05, 4.51, 41.71], [-11.72, 5.35, 40.32], [-9.95, 2.67, 40.32], [-8.47, 5.52, 40.32], [-13.38, 0.83, 37.13], [-10.14, 0.67, 37.13], [-11.62, 3.51, 37.13], [-10.05, 4.51, 35.74], [-11.71, 1.67, 35.74], [-8.38, 5.35, 34.36], [-11.62, 5.51, 34.36], [-10.14, 2.67, 34.36], [-10.05, 0.76, 31.23], [-11.78, 3.53, 31.23], [-13.32, 0.67, 31.22], [-11.71, 1.65, 29.86], [-8.39, 1.65, 29.87], [-10.04, 2.54, 28.5], [-13.3, 2.62, 28.47], [-11.78, 5.48, 28.46], [-0.05, 0.83, 49.07], [-1.81, 3.51, 49.07], [-3.29, 0.66, 49.07], [-1.72, 1.67, 47.68], [-18.38, 1.67, 47.68], [-0.05, 2.51, 46.29], [-3.29, 2.67, 46.29], [-1.81, 5.52, 46.29], [-1.71, 3.67, 43.1], [-18.48, 3.51, 43.1], [-19.95, 0.66, 43.1], [-3.38, 4.51, 41.71], [-0.05, 4.51, 41.71], [-1.72, 5.35, 40.32], [-19.95, 2.67, 40.32], [-18.47, 5.52, 40.32], [-3.38, 0.83, 37.13], [-0.14, 0.67, 37.13], [-1.62, 3.51, 37.13], [-0.05, 4.51, 35.74], [-1.72, 1.67, 35.74], [-18.38, 5.35, 34.36], [-1.62, 5.51, 34.36], [-0.14, 2.67, 34.36], [-0.04, 0.77, 31.23], [-1.78, 3.52, 31.24], [-3.31, 0.67, 31.25], [-1.71, 1.66, 29.87], [-18.38, 1.66, 29.85], [-0.05, 2.53, 28.48], [-3.32, 2.63, 28.5], [-1.77, 5.48, 28.5]], "largest_force_eV_per_A": 0.069}, "notes_on_the_results": {"warnings": ["Real CrCl₃ is an antiferromagnet, whose ferromagnetic layers alternate in direction."]}, "run_times": ["structure search with the learned potential PET-MAD and D3 (228 atoms): 611 s on 16 vCPUs (AMD EPYC).", "r²SCAN+rVV10 potentials and edges of a bulk crystal in our DFT code, 2 runs (4 to 8 atoms): 5 to 11 s each on 16 vCPUs (AMD EPYC).", "HSE06 band edges of a bulk crystal in our DFT code, 2 runs (4 to 8 atoms): 7 to 15 s each on 16 vCPUs (AMD EPYC).", "r²SCAN+rVV10 relaxation of a slab in our DFT code, 2 runs (228 atoms): 1,250 to 1,971 s each on 60 vCPUs (AMD EPYC, Intel Xeon).", "r²SCAN+rVV10 single point of a slab in our DFT code, 2 runs (228 atoms): 362 to 455 s each on 60 vCPUs (Intel Xeon).", "r²SCAN+rVV10 relaxation of a slab in our DFT code, 3 runs (100 to 128 atoms): 59 to 877 s each on 16 vCPUs (Intel Xeon).", "r²SCAN+rVV10 single point of a slab in our DFT code, 3 runs (100 to 128 atoms): 74 to 155 s each on 16 vCPUs (AMD EPYC, Intel Xeon)."]}